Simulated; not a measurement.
{"formula": "Mn2RhS4", "space_group": "Imma", "property": "magnetic ground state among collinear orders", "method": {"name": "r²SCAN", "program": "dft", "known_error": "On metals of V to Ni other than oxides and halides in our tests, it told rightly whether a magnet has a net moment or is an antiferromagnet in 82 of 96, made strong magnets' net moments 14% too large on average, and gave moments to 13 of 22 that have no magnetic order. Its competing phases and elements may have used any of our builds. Put on one zero, their energies agreed within 0.13 meV per atom in nine of ten, but about one magnetic run in fifty ended in another state."}, "notes": ["The moments are spins alone, and a site's is that within a sphere whose radius is about 0.4 of its atom's shortest bond.", "A label such as Mn1 counts that element's sites, in the structure's order.", "Plain r²SCAN's moments in the antiferromagnetic metals that we tested were about right where the measured ones are large, but 1 to 2 μB too high where those are about 2 μB or less. Plain r²SCAN also gives moments, small or large, to many metals that have no magnetic order.", "Without a U, r²SCAN can turn an insulating sulfide or selenide with moments into a metal, as r²SCAN did GaV₄S₈ in our tests, though most such metals had no gap in HSE06 either."], "caution": "Some of these results are doubtful; see the notes after them.", "values": {"magnetic_order": "antiferromagnetic", "kind_of_order_is_decided_in_this_method": true, "net_moment_μB_per_formula_unit": 0.0, "site_moments_μB": {"Mn1": [3.72, -3.72], "Mn2": [4.02, -4.02], "S2": [0.04, -0.04, 0.0]}, "list_of_orders": [{"order": "the ground state's order (spins opposed in all of the Mn1–Mn1 pairs at 3.53 Å, half of the Mn1–Mn2 pairs at 4.18 Å, all of the Mn2–Mn2 pairs at 4.27 Å and half of the Mn1–Mn2 pairs at 4.31 Å)", "energy_meV_per_magnetic_atom": -39}, {"order": "spins opposed in none of the Mn1–Mn1 pairs at 3.53 Å, half of the Mn1–Mn2 pairs at 4.18 Å, all of the Mn2–Mn2 pairs at 4.27 Å and half of the Mn1–Mn2 pairs at 4.31 Å", "energy_meV_per_magnetic_atom": -31}, {"order": "spins opposed in none of the Mn1–Mn1 pairs at 3.53 Å, none of the Mn1–Mn2 pairs at 4.18 Å, none of the Mn2–Mn2 pairs at 4.27 Å and all of the Mn1–Mn2 pairs at 4.31 Å", "energy_meV_per_magnetic_atom": -22}, {"order": "parallel spins", "energy_meV_per_magnetic_atom": 0}]}, "structure": {"cell": {"a": 6.963, "b": 7.163, "c": 10.284}, "sites": [["Mn", "4c", 0.25, 0.25, 0.25], ["Mn", "4e", 0, 0.25, 0.6347], ["Rh", "4a", 0, 0, 0], ["S", "8h", 0, 0.0198, 0.2306], ["S", "8i", 0.228, 0.25, 0.0042]], "relaxed_in": "r²SCAN", "starting_structure": "a guess, made by putting other elements into another crystal's structure, and relaxing or resizing it with learned potentials"}, "ground_state": {"method": "r²SCAN", "program": "dft", "energy_above_hull_meV_per_atom": 31}, "notes_on_the_results": {"notes": ["By their coarse meshes of k-points, the list's energies can be several meV off.", "Spins are opposed in all of the Mn1–Mn1 pairs at 3.48 Å and in half of the Mn1–Mn2 pairs at 4.15 Å. The spins form (110) layers 1.2 Å apart, two up and two down.", "This is the lowest state found from 13 collinear starts. The list's distances and energies, per Mn, are from rougher runs with fewer k-points, on the structure relaxed from parallel spins. With the two compared states relaxed and with the full k-points, this state lies 46 meV per Mn below parallel spins. The list leaves out further states, from −19.1 up."]}}